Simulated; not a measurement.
{"series": "Pairs of Li on a site of Ga with a defect on a site of N in wurtzite GaN, at the charge -1", "what_changes": "the partner", "about": "These values are gathered from the members' own records, and the series may have further members that aren't given here. A pair of members is compared in the methods that have both. The methods disagree on it if two put it in opposite orders, each by more than any stated margin, and it's otherwise too close to tell if one is within that margin. Signs are counted likewise. A percentage is null where the mean size is within the margin. Agreement between methods doesn't show that they're right.", "quantities": [{"quantity": "the relaxation volume with the Fermi level tied to the valence band's edge, in Å³", "methods_and_checks": ["Plane-wave PAW DFT, from supercells' stresses, with each method on its own lattice. Against measurements, and as a share of their mean size, HSE06 missed the volumes of 12 dopants in Si, Ge, GaAs and diamond by 20% on average, the pressure shifts of 16 levels in Si, Ge, GaAs and InP by 19%, and the traceless dipoles of 6 defects in Si and diamond by 26%, with every clear sign right. Most of those levels' shifts are largely the band's own. No other host was checked, and so no oxide or nitride."], "members": [{"member": "As on a site of N", "HSE06": 13.9, "DD-r²SCAN": 13.8, "r²SCAN": 13.7, "HSEsol": 13.1}, {"member": "O on a site of N", "HSE06": 0.4, "DD-r²SCAN": 0.3, "r²SCAN": 0.0, "HSEsol": 0.2}, {"member": "P on a site of N", "HSE06": 11.8, "DD-r²SCAN": 11.8, "r²SCAN": 11.6}, {"member": "S on a site of N", "HSE06": 10.9, "DD-r²SCAN": 10.8, "r²SCAN": 10.7, "HSEsol": 10.4}, {"member": "a vacancy of N", "HSE06": -2.1, "DD-r²SCAN": -2.3, "r²SCAN": -2.6}], "agreement": {"margin": 0.7, "all methods": {"on_each_member's_sign": {"agree": 4, "disagree": 0, "too_close_to_tell": 1}, "on_each_pair's_order": {"agree": 10, "disagree": 0}}, "DD-r²SCAN against HSE06": {"on_each_member's_sign": {"agree": 4, "disagree": 0, "too_close_to_tell": 1}, "on_each_pair's_order": {"agree": 10, "disagree": 0}, "mean_difference": -0.1, "mean_absolute_difference_as_percent_of_the_mean_size": 1.3, "mean_absolute_difference_in_changes_between_members_as_percent_of_their_mean_size": 0.9}, "r²SCAN against HSE06": {"on_each_member's_sign": {"agree": 4, "disagree": 0, "too_close_to_tell": 1}, "on_each_pair's_order": {"agree": 10, "disagree": 0}, "mean_difference": -0.3, "mean_absolute_difference_as_percent_of_the_mean_size": 3.8, "mean_absolute_difference_in_changes_between_members_as_percent_of_their_mean_size": 1.8}, "HSEsol against HSE06": {"on_each_member's_sign": {"agree": 2, "disagree": 0, "too_close_to_tell": 1}, "on_each_pair's_order": {"agree": 3, "disagree": 0}, "mean_difference": -0.5, "mean_absolute_difference_as_percent_of_the_mean_size": 6.0, "mean_absolute_difference_in_changes_between_members_as_percent_of_their_mean_size": 4.4}}}]}